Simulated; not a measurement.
{"property": "nucleation of a metal on a surface: a small cluster, flat against heaped", "metal": "Ni", "atoms": 2, "substrate": "monolayer h-BN", "series": ["Ni clusters on monolayer h-BN, by the number of atoms", "Clusters of 2 atoms on monolayer h-BN, by the metal", "Clusters of 2 Ni atoms, by the substrate"], "slab": "It's one free-standing layer. Its cell has 50 atoms.", "method": "Plane-wave PAW DFT, with a dipole correction, a 2×2 k-mesh and 0.03 eV of Gaussian smearing, from which the energies are extrapolated to none. r²SCAN+rVV10 (cutoff 510 eV) chose the structures. PBEsol (510 eV) and rev-vdW-DF2 (510 eV) relaxed those again wherever they give a value, with no wider search. Each of these has its own lattice constant. HSE06+D3(BJ) (510 eV) gives single points on r²SCAN+rVV10's structures. In the DFT code each final energy had a search for lower electronic states with collinear spins, which doesn't try every magnetic order. There is no spin–orbit, zero-point or thermal term, and no vibrations were calculated. The free atom is in each method's lowest state, which needn't be the real atom's.", "search": "The learned potentials PET-MAD-S v1.6.0 and PET-OMat-S v1.0.0 (with D3) and a third one relaxed 350 random, grown and altered starts, and any that split or came within 4.3 Å of its periodic image was dropped. r²SCAN+rVV10 at 450 eV on a 1×1 k-mesh shifted off Γ began to relax 13 of their low structures, and went on with 8, of which 4 had the full settings. A potential also chose some of the relaxations' steps, but every structure here ends on DFT's own forces (at most 0.06 eV/Å, or 0.08 in the other relaxed methods).", "definitions": "A cluster is heaped if an atom sits on top of others, or stands over 1.2 Å above one and clearly further from the slab, so an upright one counts. Any other is called flat, and can be tilted, puckered or even three-dimensional. Either may be a saddle. One under which a bond of the slab has parted counts apart, as reacted. Reactions, alloying and defects weren't searched for. But for their difference, the energies are of the lower of flat and heaped, and a positive binding is a gain.", "known_errors": "This method missed our own marks against measurements. In r²SCAN+rVV10, dimers' binding on metals had a median error of 47% (0.09 eV; always guessing the measured median gives 34%), too strong in 6 of 14, with the right sign in 10 of 11 changes over 0.1 eV. Lone atoms' binding, nearly all on metals, had a median error of 26% (0.53 eV; always guessing the measured median gives 15%), too strong in 21 of 26, with the right sign in 48 of 62 changes over 0.1 eV. Whether the flat cluster of six is the lower gave the observed wetting in 50 of 59 pairs, and wrongly said 'wets' in 9 and 'does not wet' in 0, while guessing that metals alone are wetted gets 50. No nitride, silica or passivated face was among these. A search of twice the effort from another seed, on 25 random pairs of this sort, ended over 0.1 eV lower for 8 of 129 structures and as much higher for 1 (by at most 1.2 eV, or 11% of that one's binding against free atoms). It found 6 forms that the first hadn't, and missed 3. With a denser mesh (and a metal one layer thicker) or a wider sheet, the binding per atom of 12 clusters of four against free atoms moved by at most 0.09 eV (2%). Heaped less flat moved by at most 0.11 eV (10% of its mean size), but for one case whose new search missed the lowest heap, by 2.0 eV.", "doubts": ["Some of these results are doubtful; see the notes after them."], "energies_eV": {"heaped less flat, for the whole cluster (positive if flat is lower)": {"r²SCAN+rVV10": -0.19, "PBEsol": 0.03, "rev-vdW-DF2": -0.15, "HSE06+D3(BJ)": -0.11}, "binding per atom, against lone adatoms": {"r²SCAN+rVV10": 1.02, "PBEsol": 0.61, "rev-vdW-DF2": 0.7, "HSE06+D3(BJ)": 0.97}, "binding of the last atom, against a lone adatom": {"r²SCAN+rVV10": 2.03, "PBEsol": 1.23, "rev-vdW-DF2": 1.4, "HSE06+D3(BJ)": 1.93}, "energy per atom over the bulk metal": {"r²SCAN+rVV10": 3.18, "PBEsol": 3.32, "rev-vdW-DF2": 3.04}, "binding per atom, against free atoms": {"r²SCAN+rVV10": 1.67, "PBEsol": 2.14, "rev-vdW-DF2": 1.84, "HSE06+D3(BJ)": 1.2}}, "agreement_on_the_sign": {"heaped less flat, for the whole cluster (positive if flat is lower)": "too close to tell, as a value is within 0.05 eV of zero", "binding per atom, against lone adatoms": "all 4 methods agree"}, "structures_in_r²SCAN+rVV10": {"surface_cell_ang": [[12.5, 0.0], [6.25, 10.82]], "flat": {"shape": "a line", "raised_atoms": 0, "distances_between_neighbours_ang": [2.22], "each_atom's_nearest_in_the_slab_ang": ["N 2.00", "N 2.00"], "heights_over_the_clean_slab's_highest_atom_but_H_ang": [2.03, 2.04], "largest_move_of_a_slab_atom_but_H_ang": 0.16, "bader_charge_e": 0.17, "atoms'_Hirshfeld_moments_muB": [1.0, 1.0], "moment_of_the_cell_muB": 2.0, "highest_filled_and_lowest_empty_level_on_the_mesh_from_the_vacuum_eV": [-4.05, -2.79], "binding_within_the_cluster_lifted_off_and_frozen_eV": 2.01, "binding_of_that_frozen_cluster_to_the_slab_eV": 1.15, "distance_to_its_periodic_image_ang": 10.3, "atoms_from_its_middle_ang": ["Ni 1.11 0.01 0.00", "Ni -1.11 -0.01 0.00"], "nearest_slab_atoms_ang": ["N 1.25 -0.16 -1.99", "N -1.28 -0.16 -1.98", "B -0.01 -0.90 -1.87", "B 1.24 1.30 -1.96", "B -1.27 1.30 -1.96", "B 2.51 -0.90 -2.01", "B -2.53 -0.90 -2.01", "N -0.01 2.01 -2.05", "N 2.50 2.01 -2.02", "N -2.52 2.01 -2.02", "N -0.01 -2.34 -2.00", "N 3.74 -0.16 -2.01", "N -3.77 -0.16 -2.01", "N -2.52 -2.33 -2.03", "N 2.49 -2.33 -2.03"]}, "heaped": {"shape": "a line", "raised_atoms": 1, "distances_between_neighbours_ang": [2.09], "each_atom's_nearest_in_the_slab_ang": ["N 4.09", "N 2.24, B 2.26, B 2.27, N 2.29, N 2.29, B 2.31"], "heights_over_the_clean_slab's_highest_atom_but_H_ang": [3.8, 1.71], "largest_move_of_a_slab_atom_but_H_ang": 0.05, "bader_charge_e": 0.06, "atoms'_Hirshfeld_moments_muB": [1.3, 0.7], "moment_of_the_cell_muB": 2.0, "highest_filled_and_lowest_empty_level_on_the_mesh_from_the_vacuum_eV": [-4.25, -2.85], "binding_within_the_cluster_lifted_off_and_frozen_eV": 2.15, "binding_of_that_frozen_cluster_to_the_slab_eV": 1.19, "distance_to_its_periodic_image_ang": 12.5, "atoms_from_its_middle_ang": ["Ni 0.01 0.01 1.05", "Ni -0.01 -0.01 -1.05"], "nearest_slab_atoms_ang": ["N 1.20 -0.71 -2.80", "B 1.22 0.74 -2.80", "B -0.05 -1.46 -2.80", "N -0.05 1.45 -2.81", "N -1.30 -0.71 -2.80", "B -1.32 0.74 -2.79", "B 2.46 -1.44 -2.76", "N 2.46 1.46 -2.81", "N -0.05 -2.89 -2.80", "B -0.05 2.90 -2.76", "B -2.56 -1.44 -2.76"]}}, "states_in_HSE06+D3(BJ)": {"flat": {"moment_of_the_cell_muB": 2.0, "highest_filled_and_lowest_empty_level_on_the_mesh_from_the_vacuum_eV": [-4.56, -1.97]}, "heaped": {"moment_of_the_cell_muB": 2.0, "highest_filled_and_lowest_empty_level_on_the_mesh_from_the_vacuum_eV": [-4.82, -1.56]}, "clean slab": {"band_edges_from_the_vacuum_on_a_3x3_mesh_through_Gamma_eV": [-6.57, -0.9]}, "D3's_part_of_heaped_less_flat_which_can_jump_with_coordination_eV": 0.14}, "lone_adatom": {"binding_against_the_free_atom_eV": {"r²SCAN+rVV10": 0.66, "PBEsol": 1.53, "rev-vdW-DF2": 1.14, "HSE06+D3(BJ)": 0.23}, "in_r²SCAN+rVV10": {"each_atom's_nearest_in_the_slab_ang": ["N 1.87"], "heights_over_the_clean_slab's_highest_atom_but_H_ang": [1.89], "largest_move_of_a_slab_atom_but_H_ang": 0.09, "bader_charge_e": 0.14, "atoms'_Hirshfeld_moments_muB": [0.1], "moment_of_the_cell_muB": 0.0, "highest_filled_and_lowest_empty_level_on_the_mesh_from_the_vacuum_eV": [-3.86, -2.54]}}, "free_atom's_unpaired_electrons": {"r²SCAN+rVV10": 2.0, "PBEsol": 2.0, "rev-vdW-DF2": 2.0, "HSE06+D3(BJ)": 2.0}, "bulk_metal_cohesive_energy_eV": {"r²SCAN+rVV10": 4.85, "PBEsol": 5.46, "rev-vdW-DF2": 4.88}, "clean_slab_in_r²SCAN+rVV10": {"band_edges_from_the_vacuum_on_a_3x3_mesh_through_Gamma_eV": [-6.04, -0.84]}, "notes_on_the_results": {"doubts": ["The program questioned the state or energy of the heaped cluster in HSE06+D3(BJ) (dispersion_reference_change) and the free atom in rev-vdW-DF2 (unconfirmed_state)."]}, "run_times": ["relaxations with a learned potential, and not DFT, 4 runs (51 to 52 atoms): 1 to 7 s each on one shared H100.", "search for a cluster's structures on the learned potential PET-MAD-S v1.6.0, 2 runs (51 to 52 atoms): 104 to 137 s each on 8 vCPUs (Intel Xeon).", "search for a cluster's structures on the learned potential PET-OMat-S v1.0.0, 2 runs (51 to 52 atoms): 72 to 145 s each on 8 vCPUs (Intel Xeon).", "r²SCAN+rVV10 points of a first look at a cluster, in the DFT code, 6 runs (51 to 52 atoms): 53 to 241 s each on 8 vCPUs (AMD EPYC, AMD EPYC 9755, Intel Xeon).", "r²SCAN+rVV10 points of a first look at a cluster (first steps chosen on PET-MAD-S v1.6.0, corrected to them), in the DFT code, 3 runs (51 to 52 atoms): 94 to 180 s each on 8 vCPUs (AMD EPYC, Intel Xeon).", "r²SCAN+rVV10 points of a first look at a cluster (first steps chosen on PET-OMat-S v1.0.0, corrected to them), in the DFT code, 7 runs (51 to 52 atoms): 45 to 142 s each on 8 vCPUs (AMD EPYC, Intel Xeon).", "r²SCAN+rVV10 points that relax a cluster (first steps chosen on PET-MAD-S v1.6.0, corrected to them), in the DFT code, 2 runs (51 to 52 atoms): 32 to 62 s each on 8 vCPUs (AMD EPYC).", "r²SCAN+rVV10 points that relax a cluster, in the DFT code, 3 runs (51 to 52 atoms): 126 to 359 s each on 8 vCPUs (AMD EPYC, Intel Xeon).", "r²SCAN+rVV10 points that relax a cluster (first steps chosen on PET-OMat-S v1.0.0, corrected to them), in the DFT code, 6 runs (51 to 52 atoms): 36 to 957 s each on 8 vCPUs (AMD EPYC, Intel Xeon).", "r²SCAN+rVV10 points that relax a cluster, with the search for lower states (first steps chosen on PET-MAD-S v1.6.0, corrected to them), in the DFT code, 2 runs (51 to 52 atoms): 263 to 290 s each on 16 vCPUs (AMD EPYC, AMD EPYC 9755).", "r²SCAN+rVV10 points that relax a cluster, with the search for lower states (first steps chosen on PET-OMat-S v1.0.0, corrected to them), in the DFT code, 3 runs (51 to 52 atoms): 436 to 687 s each on 16 vCPUs (AMD EPYC, Intel Xeon).", "r²SCAN+rVV10 points that relax a cluster, with the search for lower states, in the DFT code (52 atoms): 340 s on 16 vCPUs (AMD EPYC).", "PBEsol points that relax a cluster, with the search for lower states (first steps chosen on PET-MAD-S v1.6.0, corrected to them), in the DFT code (52 atoms): 73 s on 16 vCPUs (AMD EPYC).", "rev-vdW-DF2 points that relax a cluster, with the search for lower states (first steps chosen on PET-MAD-S v1.6.0, corrected to them), in the DFT code (52 atoms): 199 s on 16 vCPUs (AMD EPYC).", "HSE06+D3(BJ) single point of a cluster on its slab, with the search for lower states, in the DFT code, 3 runs (51 to 52 atoms): 279 to 1,047 s each on 32 vCPUs (AMD EPYC, AMD EPYC 9755, Intel Xeon).", "r²SCAN+rVV10 single points of a cluster lifted off its slab, with the search for lower states, in the DFT code, 2 runs (2 atoms): 187 to 430 s each on 8 vCPUs (AMD EPYC 9755, Intel Xeon).", "PBEsol points that relax a cluster, with the search for lower states (first steps chosen on PET-OMat-S v1.0.0, corrected to them), in the DFT code, 2 runs (51 to 52 atoms): 96 to 374 s each on 16 vCPUs (Intel Xeon).", "rev-vdW-DF2 points that relax a cluster, with the search for lower states (first steps chosen on PET-OMat-S v1.0.0, corrected to them), in the DFT code, 2 runs (51 to 52 atoms): 206 to 301 s each on 16 vCPUs (Intel Xeon).", "r²SCAN+rVV10 scan of a sheet's lattice constant in the DFT code (2 atoms): 7 s on 8 vCPUs (AMD EPYC).", "r²SCAN+rVV10 relaxation of a clean slab (50 atoms): 45 s on 16 vCPUs (AMD EPYC).", "test of whether clusters break a slab's bonds, on the learned potential PET-MAD-S v1.6.0 (54 atoms): 140 s on 4 vCPUs (AMD EPYC).", "test of whether clusters break a slab's bonds, on the learned potential PET-OMat-S v1.0.0 (54 atoms): 143 s on 4 vCPUs (AMD EPYC).", "drawing of a cluster's random starts, 14 runs (51 to 56 atoms): 2 to 3 s each on 4 vCPUs (AMD EPYC, Intel Xeon).", "PBEsol scan of a sheet's lattice constant in the DFT code (2 atoms): 7 s on 8 vCPUs (AMD EPYC).", "PBEsol relaxation of a clean slab, 2 runs (50 atoms): 6 to 28 s each on 16 vCPUs (AMD EPYC).", "rev-vdW-DF2 scan of a sheet's lattice constant in the DFT code (2 atoms): 8 s on 8 vCPUs (AMD EPYC).", "rev-vdW-DF2 relaxation of a clean slab, 2 runs (50 atoms): 8 to 46 s each on 16 vCPUs (AMD EPYC).", "r²SCAN+rVV10 single point of a clean slab, with the search for lower states, in the DFT code (50 atoms): 43 s on 16 vCPUs (AMD EPYC).", "r²SCAN+rVV10 states of a free atom in the DFT code (1 atoms): 150 s on 8 vCPUs (AMD EPYC).", "r²SCAN+rVV10 relaxation of a bulk metal in the DFT code (1 atoms): 9 s on 8 vCPUs (AMD EPYC).", "r²SCAN+rVV10 single point of a clean slab, for its band edges, in the DFT code (50 atoms): 10 s on one H200.", "PBEsol single point of a clean slab, with the search for lower states, in the DFT code (50 atoms): 32 s on 16 vCPUs (AMD EPYC).", "PBEsol states of a free atom in the DFT code (1 atoms): 27 s on 8 vCPUs (AMD EPYC).", "PBEsol relaxation of a bulk metal in the DFT code (1 atoms): 9 s on 8 vCPUs (AMD EPYC).", "rev-vdW-DF2 single point of a clean slab, with the search for lower states, in the DFT code (50 atoms): 36 s on 16 vCPUs (AMD EPYC).", "rev-vdW-DF2 states of a free atom in the DFT code (1 atoms): 324 s on 8 vCPUs (AMD EPYC).", "rev-vdW-DF2 relaxation of a bulk metal in the DFT code (1 atoms): 10 s on 8 vCPUs (AMD EPYC).", "HSE06+D3(BJ) single point of a clean slab, with the search for lower states, in the DFT code (50 atoms): 21 s on one H100.", "HSE06+D3(BJ) states of a free atom in the DFT code (1 atoms): 253 s on 8 vCPUs (AMD EPYC).", "HSE06+D3(BJ) single point of a clean slab, for its band edges, in the DFT code (50 atoms): 11 s on one H200."]}